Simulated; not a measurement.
{"formula": "GdSc3(BO3)4", "space_group": "R32", "property": "magnetic ground state among collinear orders", "method": {"name": "r²SCAN", "program": "dft", "known_error": "On compounds whose moments are Gd's in our tests, it told rightly whether a magnet has a net moment or is an antiferromagnet in 74 of 88, and gave a net moment to 14 of the 68 antiferromagnets. Its competing phases and elements may have used any of our builds. Put on one zero, their energies agreed within 0.13 meV per atom in nine of ten, but about one magnetic run in fifty ended in another state."}, "notes": ["The moments are spins alone, and a site's is that within a sphere whose radius is about 0.4 of its atom's shortest bond.", "The gap in r²SCAN is typically 20 to 30% too narrow, by our tests."], "caution": "Some of these results are doubtful; see the notes after them.", "structure": {"cell": {"a": 9.769, "c": 7.892}, "sites": [["Gd", "3a", 0, 0, 0], ["Sc", "9d", 0.546, 0, 0], ["B", "3b", 0, 0, 0.5], ["B", "9e", 0.4532, 0, 0.5], ["O", "9e", 0.5935, 0, 0.5], ["O", "9e", 0.8595, 0, 0.5], ["O", "18f", 0.0176, 0.2074, 0.1772]], "relaxed_in": "r²SCAN", "starting_structure": "a guess, made by putting other elements into another crystal's structure, and relaxing or resizing it with learned potentials"}, "values": {"magnetic_order": "ferromagnetic", "kind_of_order_is_decided_in_this_method": false, "net_moment_μB_per_formula_unit": 7.0, "magnetisation_T": 0.38, "site_moments_μB": {"Gd": 6.9}}, "ground_state": {"method": "r²SCAN", "program": "dft", "energy_above_hull_meV_per_atom": 8}, "notes_on_the_results": {"notes": ["The lowest orders that were compared lie within 1 meV per magnetic atom of each other, so in this method the crystal would order only below about 10 K, if at all, unless other pairs of spins couple more strongly.", "Learned potentials relaxed some other structures of this formula and put them higher, and DFT didn't calculate them, so one may still be lower.", "The magnetic order is undecided, since the lowest states are too close to rank with confidence. One of them has opposed spins and no net moment, and the values are for another.", "This is the lowest state found from four collinear starts. With the full k-points, and relaxed only where that promised a gain, the best other state, in which the share of Gd–Gd pairs that are opposed is 1/3 at 6.22 Å, lies within 0.1 meV per Gd of it."]}}